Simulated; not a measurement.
{"series": "Ag clusters on bare rutile TiO₂(110)", "what_changes": "the number of atoms", "about": "These values are gathered from the members' own records, and the series may have further members that aren't given here. A pair of members is compared in the methods that have both. The methods disagree on it if two put it in opposite orders, each by more than any stated margin, and it's otherwise too close to tell if one is within that margin. Signs are counted likewise. A percentage is null where the mean size is within the margin. Agreement between methods doesn't show that they're right.", "quantities": [{"quantity": "binding of the last atom, against a lone adatom, in eV", "methods_and_checks": ["Slab DFT in our DFT code, on the lowest flat and heaped clusters that a search with learned potentials and DFT found. Each semilocal method relaxed those, and any hybrid's or VASP's values are single points. A positive binding is a gain. One that breaks or much stretches a bond of the slab counts as reacted, and is used only where no other was found, or where most clusters react. A cluster is heaped if an atom sits on top of others, or stands over 1.2 Å above one and clearly further from the slab, so an upright one counts. Any other is called flat, and can be tilted, puckered or even three-dimensional. Either may be a saddle. This method missed our own marks against measurements. In r²SCAN+rVV10, dimers' binding on metals had a median error of 47% (0.09 eV; always guessing the measured median gives 34%), too strong in 6 of 14, with the right sign in 10 of 11 changes over 0.1 eV. Lone atoms' binding, nearly all on metals, had a median error of 26% (0.53 eV; always guessing the measured median gives 15%), too strong in 21 of 26, with the right sign in 48 of 62 changes over 0.1 eV. Whether the flat cluster of six is the lower gave the observed wetting in 50 of 59 pairs, and wrongly said 'wets' in 9 and 'does not wet' in 0, while guessing that metals alone are wetted gets 50. No nitride, silica or passivated face was among these. The search can miss a form's lowest cluster, and the slab, its mesh or a sheet's cell can be too small. A search of twice the effort from another seed, on 25 random pairs whose surface mostly stays intact, ended over 0.1 eV lower for 8 of 129 structures and as much higher for 1 (by at most 1.2 eV, or 11% of that one's binding against free atoms). It found 6 forms that the first hadn't, and missed 3. With a denser mesh (and a metal one layer thicker) or a wider sheet, the binding per atom of 12 clusters of four against free atoms moved by at most 0.09 eV (2%). Heaped less flat moved by at most 0.11 eV (10% of its mean size), but for one case whose new search missed the lowest heap, by 2.0 eV."], "members": [{"member": "2 atoms", "note": "Its own record lists doubts.", "r²SCAN+rVV10": 1.5, "PBEsol": 1.5, "rev-vdW-DF2": 1.47, "HSE06+D3(BJ)": 2.01}, {"member": "3 atoms", "note": "Its own record lists doubts.", "r²SCAN+rVV10": 1.21, "PBEsol": 1.36, "rev-vdW-DF2": 1.26}, {"member": "4 atoms", "note": "Its own record lists doubts.", "r²SCAN+rVV10": 0.9, "PBEsol": 0.73, "rev-vdW-DF2": 0.68}, {"member": "5 atoms", "note": "Its own record lists doubts.", "r²SCAN+rVV10": 1.74, "PBEsol": 1.75, "rev-vdW-DF2": 1.72}, {"member": "6 atoms", "note": "Its own record lists doubts.", "r²SCAN+rVV10": 0.92, "PBEsol": 1.16, "rev-vdW-DF2": 0.88}], "agreement": {"margin": 0.05, "all methods": {"on_each_member's_sign": {"agree": 5, "disagree": 0}, "on_each_pair's_order": {"agree": 9, "disagree": 0, "too_close_to_tell": 1}}, "PBEsol against r²SCAN+rVV10": {"on_each_member's_sign": {"agree": 5, "disagree": 0}, "on_each_pair's_order": {"agree": 9, "disagree": 0, "too_close_to_tell": 1}, "mean_difference": 0.046, "mean_absolute_difference_as_percent_of_the_mean_size": 9.1, "mean_absolute_difference_in_changes_between_members_as_percent_of_their_mean_size": 42.9}, "rev-vdW-DF2 against r²SCAN+rVV10": {"on_each_member's_sign": {"agree": 5, "disagree": 0}, "on_each_pair's_order": {"agree": 9, "disagree": 0, "too_close_to_tell": 1}, "mean_difference": -0.052, "mean_absolute_difference_as_percent_of_the_mean_size": 5.7, "mean_absolute_difference_in_changes_between_members_as_percent_of_their_mean_size": 24.8}}}, {"quantity": "energy per atom over the bulk metal, in eV", "methods_and_checks": ["Slab DFT in our DFT code, on the lowest flat and heaped clusters that a search with learned potentials and DFT found. Each semilocal method relaxed those, and any hybrid's or VASP's values are single points. A positive binding is a gain. One that breaks or much stretches a bond of the slab counts as reacted, and is used only where no other was found, or where most clusters react. A cluster is heaped if an atom sits on top of others, or stands over 1.2 Å above one and clearly further from the slab, so an upright one counts. Any other is called flat, and can be tilted, puckered or even three-dimensional. Either may be a saddle. This method missed our own marks against measurements. In r²SCAN+rVV10, dimers' binding on metals had a median error of 47% (0.09 eV; always guessing the measured median gives 34%), too strong in 6 of 14, with the right sign in 10 of 11 changes over 0.1 eV. Lone atoms' binding, nearly all on metals, had a median error of 26% (0.53 eV; always guessing the measured median gives 15%), too strong in 21 of 26, with the right sign in 48 of 62 changes over 0.1 eV. Whether the flat cluster of six is the lower gave the observed wetting in 50 of 59 pairs, and wrongly said 'wets' in 9 and 'does not wet' in 0, while guessing that metals alone are wetted gets 50. No nitride, silica or passivated face was among these. The search can miss a form's lowest cluster, and the slab, its mesh or a sheet's cell can be too small. A search of twice the effort from another seed, on 25 random pairs whose surface mostly stays intact, ended over 0.1 eV lower for 8 of 129 structures and as much higher for 1 (by at most 1.2 eV, or 11% of that one's binding against free atoms). It found 6 forms that the first hadn't, and missed 3. With a denser mesh (and a metal one layer thicker) or a wider sheet, the binding per atom of 12 clusters of four against free atoms moved by at most 0.09 eV (2%). Heaped less flat moved by at most 0.11 eV (10% of its mean size), but for one case whose new search missed the lowest heap, by 2.0 eV."], "members": [{"member": "2 atoms", "note": "Its own record lists doubts.", "r²SCAN+rVV10": 1.34, "PBEsol": 1.4, "rev-vdW-DF2": 1.21}, {"member": "3 atoms", "note": "Its own record lists doubts.", "r²SCAN+rVV10": 1.19, "PBEsol": 1.2, "rev-vdW-DF2": 1.04}, {"member": "4 atoms", "note": "Its own record lists doubts.", "r²SCAN+rVV10": 1.19, "PBEsol": 1.25, "rev-vdW-DF2": 1.09}, {"member": "5 atoms", "note": "Its own record lists doubts.", "r²SCAN+rVV10": 1.03, "PBEsol": 1.08, "rev-vdW-DF2": 0.92}, {"member": "6 atoms", "note": "Its own record lists doubts.", "r²SCAN+rVV10": 1.05, "PBEsol": 1.07, "rev-vdW-DF2": 0.94}], "agreement": {"margin": 0.04, "all methods": {"on_each_member's_sign": {"agree": 5, "disagree": 0}, "on_each_pair's_order": {"agree": 8, "disagree": 0, "too_close_to_tell": 2}}, "PBEsol against r²SCAN+rVV10": {"on_each_member's_sign": {"agree": 5, "disagree": 0}, "on_each_pair's_order": {"agree": 8, "disagree": 0, "too_close_to_tell": 2}, "mean_difference": 0.04, "mean_absolute_difference_as_percent_of_the_mean_size": 3.4, "mean_absolute_difference_in_changes_between_members_as_percent_of_their_mean_size": 18.4}, "rev-vdW-DF2 against r²SCAN+rVV10": {"on_each_member's_sign": {"agree": 5, "disagree": 0}, "on_each_pair's_order": {"agree": 8, "disagree": 0, "too_close_to_tell": 2}, "mean_difference": -0.12, "mean_absolute_difference_as_percent_of_the_mean_size": 10.3, "mean_absolute_difference_in_changes_between_members_as_percent_of_their_mean_size": 15.8}}}, {"quantity": "heaped less flat, for the whole cluster (positive if flat is lower), in eV", "methods_and_checks": ["Slab DFT in our DFT code, on the lowest flat and heaped clusters that a search with learned potentials and DFT found. Each semilocal method relaxed those, and any hybrid's or VASP's values are single points. A positive binding is a gain. One that breaks or much stretches a bond of the slab counts as reacted, and is used only where no other was found, or where most clusters react. A cluster is heaped if an atom sits on top of others, or stands over 1.2 Å above one and clearly further from the slab, so an upright one counts. Any other is called flat, and can be tilted, puckered or even three-dimensional. Either may be a saddle. This method missed our own marks against measurements. In r²SCAN+rVV10, dimers' binding on metals had a median error of 47% (0.09 eV; always guessing the measured median gives 34%), too strong in 6 of 14, with the right sign in 10 of 11 changes over 0.1 eV. Lone atoms' binding, nearly all on metals, had a median error of 26% (0.53 eV; always guessing the measured median gives 15%), too strong in 21 of 26, with the right sign in 48 of 62 changes over 0.1 eV. Whether the flat cluster of six is the lower gave the observed wetting in 50 of 59 pairs, and wrongly said 'wets' in 9 and 'does not wet' in 0, while guessing that metals alone are wetted gets 50. No nitride, silica or passivated face was among these. The search can miss a form's lowest cluster, and the slab, its mesh or a sheet's cell can be too small. A search of twice the effort from another seed, on 25 random pairs whose surface mostly stays intact, ended over 0.1 eV lower for 8 of 129 structures and as much higher for 1 (by at most 1.2 eV, or 11% of that one's binding against free atoms). It found 6 forms that the first hadn't, and missed 3. With a denser mesh (and a metal one layer thicker) or a wider sheet, the binding per atom of 12 clusters of four against free atoms moved by at most 0.09 eV (2%). Heaped less flat moved by at most 0.11 eV (10% of its mean size), but for one case whose new search missed the lowest heap, by 2.0 eV."], "members": [{"member": "3 atoms", "note": "Its own record lists doubts.", "r²SCAN+rVV10": -0.05, "PBEsol": -0.23, "rev-vdW-DF2": -0.18}, {"member": "4 atoms", "note": "Its own record lists doubts.", "r²SCAN+rVV10": 0.13, "PBEsol": 0.02, "rev-vdW-DF2": 0.04, "HSE06+D3(BJ)": 0.09}, {"member": "5 atoms", "note": "Its own record lists doubts.", "r²SCAN+rVV10": 0.57, "PBEsol": 0.44, "rev-vdW-DF2": 0.57}, {"member": "6 atoms", "note": "Its own record lists doubts.", "r²SCAN+rVV10": -0.16, "PBEsol": -0.42, "rev-vdW-DF2": -0.27, "HSE06+D3(BJ)": -0.32}], "agreement": {"margin": 0.05, "all methods": {"on_each_member's_sign": {"agree": 2, "disagree": 0, "too_close_to_tell": 2}, "on_each_pair's_order": {"agree": 6, "disagree": 0}}, "PBEsol against r²SCAN+rVV10": {"on_each_member's_sign": {"agree": 2, "disagree": 0, "too_close_to_tell": 2}, "on_each_pair's_order": {"agree": 6, "disagree": 0}, "mean_difference": -0.17, "mean_absolute_difference_as_percent_of_the_mean_size": 74.7, "mean_absolute_difference_in_changes_between_members_as_percent_of_their_mean_size": 21.1}, "rev-vdW-DF2 against r²SCAN+rVV10": {"on_each_member's_sign": {"agree": 2, "disagree": 0, "too_close_to_tell": 2}, "on_each_pair's_order": {"agree": 6, "disagree": 0}, "mean_difference": -0.0825, "mean_absolute_difference_as_percent_of_the_mean_size": 36.3, "mean_absolute_difference_in_changes_between_members_as_percent_of_their_mean_size": 17.3}, "HSE06+D3(BJ) against r²SCAN+rVV10": {"on_each_member's_sign": {"agree": 2, "disagree": 0}, "on_each_pair's_order": {"agree": 1, "disagree": 0}, "mean_difference": -0.1, "mean_absolute_difference_as_percent_of_the_mean_size": 69.0, "mean_absolute_difference_in_changes_between_members_as_percent_of_their_mean_size": 41.4}}}]}